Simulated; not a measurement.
{"series": "Ordered monolayers: R–C≡CH → RCC* + ½ H₂; bare Al(111); 3.63 molecules per nm²", "what_changes": "the tail", "about": "These values are gathered from the members' own records, and the series may have further members that aren't given here. A pair of members is compared in the methods that have both. The methods disagree on it if two put it in opposite orders, each by more than any stated margin, and it's otherwise too close to tell if one is within that margin. Signs are counted likewise. A percentage is null where the mean size is within the margin. Agreement between methods doesn't show that they're right.", "quantities": [{"quantity": "the energy of the equation, per molecule, in eV", "methods_and_checks": ["Plane-wave PAW DFT in VASP 6.6.1, at 0 K with no vibrations. rev-vdW-DF2 relaxed the structures, and r²SCAN+rVV10, optB88-vdW and BEEF-vdW are single points on those. This slab is thin: in single points with six more planes, three layers bound 0.05 to 0.14 eV (3 to 4%) more weakly, and their changes of work function were up to 0.1 eV (8%) more negative. These calculations missed our marks against measured monolayers, as their changes of work function are off by 69 to 87%, mostly too negative, and their energies are unchecked. A second, harder search of 55 random layers found a packing over 0.1 eV lower for 3 of them, by up to 0.3 eV (16%). It moved their changes of work function, which depend strongly on the packing, by about 0.14 eV (12%) on average, and by up to 1.6 eV."], "members": [{"member": "R = butyl", "rev-vdW-DF2": -0.83, "r²SCAN+rVV10": -0.82, "optB88-vdW": -0.98, "BEEF-vdW": -0.62}, {"member": "R = phenyl", "rev-vdW-DF2": -0.87, "r²SCAN+rVV10": -0.85, "optB88-vdW": -1.01, "BEEF-vdW": -0.64}, {"member": "R = octyl", "rev-vdW-DF2": -1.13, "r²SCAN+rVV10": -1.11, "optB88-vdW": -1.42, "BEEF-vdW": -0.91}, {"member": "R = 1H,1H,2H,2H-perfluorodecyl", "rev-vdW-DF2": -1.1, "r²SCAN+rVV10": -1.21, "optB88-vdW": -1.56, "BEEF-vdW": -1.22}, {"member": "R = dodecyl", "rev-vdW-DF2": -1.47, "r²SCAN+rVV10": -1.46, "optB88-vdW": -1.9, "BEEF-vdW": -1.18}, {"member": "R = octadecyl", "rev-vdW-DF2": -2.0, "r²SCAN+rVV10": -1.97, "optB88-vdW": -2.63, "BEEF-vdW": -1.66}], "agreement": {"margin": 0.1, "all methods": {"on_each_member's_sign": {"agree": 6, "disagree": 0}, "on_each_pair's_order": {"agree": 12, "disagree": 0, "too_close_to_tell": 3}}, "r²SCAN+rVV10 against rev-vdW-DF2": {"on_each_member's_sign": {"agree": 6, "disagree": 0}, "on_each_pair's_order": {"agree": 13, "disagree": 0, "too_close_to_tell": 2}, "mean_difference": -0.00333, "mean_absolute_difference_as_percent_of_the_mean_size": 2.7, "mean_absolute_difference_in_changes_between_members_as_percent_of_their_mean_size": 9.6}, "optB88-vdW against rev-vdW-DF2": {"on_each_member's_sign": {"agree": 6, "disagree": 0}, "on_each_pair's_order": {"agree": 13, "disagree": 0, "too_close_to_tell": 2}, "mean_difference": -0.35, "mean_absolute_difference_as_percent_of_the_mean_size": 28.4, "mean_absolute_difference_in_changes_between_members_as_percent_of_their_mean_size": 45.8}, "BEEF-vdW against rev-vdW-DF2": {"on_each_member's_sign": {"agree": 6, "disagree": 0}, "on_each_pair's_order": {"agree": 12, "disagree": 0, "too_close_to_tell": 3}, "mean_difference": 0.195, "mean_absolute_difference_as_percent_of_the_mean_size": 19.1, "mean_absolute_difference_in_changes_between_members_as_percent_of_their_mean_size": 33.2}}}, {"quantity": "the change of work function, in eV", "methods_and_checks": ["Plane-wave PAW DFT in VASP 6.6.1, at 0 K with no vibrations. rev-vdW-DF2 relaxed the structures, and r²SCAN+rVV10, optB88-vdW and BEEF-vdW are single points on those. This slab is thin: in single points with six more planes, three layers bound 0.05 to 0.14 eV (3 to 4%) more weakly, and their changes of work function were up to 0.1 eV (8%) more negative. These calculations missed our marks against measured monolayers, as their changes of work function are off by 69 to 87%, mostly too negative, and their energies are unchecked. A second, harder search of 55 random layers found a packing over 0.1 eV lower for 3 of them, by up to 0.3 eV (16%). It moved their changes of work function, which depend strongly on the packing, by about 0.14 eV (12%) on average, and by up to 1.6 eV."], "members": [{"member": "R = butyl", "rev-vdW-DF2": -1.12, "r²SCAN+rVV10": -1.22, "optB88-vdW": -1.07, "BEEF-vdW": -1.06}, {"member": "R = phenyl", "rev-vdW-DF2": -1.01, "r²SCAN+rVV10": -1.13, "optB88-vdW": -0.95, "BEEF-vdW": -0.95}, {"member": "R = octyl", "rev-vdW-DF2": -1.23, "r²SCAN+rVV10": -1.34, "optB88-vdW": -1.19, "BEEF-vdW": -1.17}, {"member": "R = 1H,1H,2H,2H-perfluorodecyl", "rev-vdW-DF2": 0.49, "r²SCAN+rVV10": 0.37, "optB88-vdW": 0.54, "BEEF-vdW": 0.59}, {"member": "R = dodecyl", "rev-vdW-DF2": -1.2, "r²SCAN+rVV10": -1.31, "optB88-vdW": -1.16, "BEEF-vdW": -1.15}, {"member": "R = octadecyl", "rev-vdW-DF2": -1.22, "r²SCAN+rVV10": -1.31, "optB88-vdW": -1.16, "BEEF-vdW": -1.15}], "agreement": {"margin": 0.3, "all methods": {"on_each_member's_sign": {"agree": 6, "disagree": 0}, "on_each_pair's_order": {"agree": 5, "disagree": 0, "too_close_to_tell": 10}}, "r²SCAN+rVV10 against rev-vdW-DF2": {"on_each_member's_sign": {"agree": 6, "disagree": 0}, "on_each_pair's_order": {"agree": 5, "disagree": 0, "too_close_to_tell": 10}, "mean_difference": -0.108, "mean_absolute_difference_as_percent_of_the_mean_size": 10.4, "mean_absolute_difference_in_changes_between_members_as_percent_of_their_mean_size": 2.3}, "optB88-vdW against rev-vdW-DF2": {"on_each_member's_sign": {"agree": 6, "disagree": 0}, "on_each_pair's_order": {"agree": 5, "disagree": 0, "too_close_to_tell": 10}, "mean_difference": 0.05, "mean_absolute_difference_as_percent_of_the_mean_size": 4.8, "mean_absolute_difference_in_changes_between_members_as_percent_of_their_mean_size": 1.7}, "BEEF-vdW against rev-vdW-DF2": {"on_each_member's_sign": {"agree": 6, "disagree": 0}, "on_each_pair's_order": {"agree": 5, "disagree": 0, "too_close_to_tell": 10}, "mean_difference": 0.0667, "mean_absolute_difference_as_percent_of_the_mean_size": 6.4, "mean_absolute_difference_in_changes_between_members_as_percent_of_their_mean_size": 3.0}}}]}